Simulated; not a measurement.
{"property": "wetting of a surface by a metal: the energies of its first pseudomorphic layers", "metal": "Au", "substrate": "bare TiN(100)", "series": ["Whole layers on bare TiN(100), by the metal", "Whole layers of Au, by the substrate"], "slab": "The slab was cut from the bulk crystal, with 8 atomic layers. The lowest 2 are held at the bulk's places. Its cell has 16 atoms. ", "method": "Plane-wave PAW DFT, with a dipole correction, a 16×16 k-mesh shifted off Γ and 0.15 eV of Gaussian smearing, from which the energies are extrapolated to none. r²SCAN+rVV10 (cutoff 510 eV) chose the structures. PBEsol (510 eV), rev-vdW-DF2 (510 eV) and RPBE (510 eV) relaxed those again wherever they give a value, with no wider search. All are on r²SCAN+rVV10's lattice. In the DFT code each final energy had a search for lower electronic states with collinear spins, which doesn't try every magnetic order. There is no spin–orbit, zero-point or thermal term, and no vibrations were calculated. The free atom is in each method's lowest state, which needn't be the real atom's.", "search": "Each layer has one atom in the face's smallest cell. It was relaxed from several symmetric places on each of the lowest stacks so far. Each method then relaxed the best again from a shifted start with no symmetry, while the other places may be saddles. The face's smallest cell allows nothing with a longer period, such as a slightly denser or looser layer, a dislocation, a ripple, or an alloy or antiferromagnetic order within a layer, any of which could lie lower. The clean face is unreconstructed too, which favours wetting where the real one reconstructs.", "definitions": "A layer's energy is the best stack's with it less the best without it, for each atom, over the unstrained bulk metal. If the first is negative, a whole layer is lower than large islands on this bare surface, so the metal wets it in equilibrium. If it's positive, this pseudomorphic layer alone doesn't wet.", "known_errors": "This method missed our own mark against measurements. In r²SCAN+rVV10 the first layer's sign gave the observed growth in 29 of 35 pairs, and wrongly said 'wets' in 1 and 'does not wet' in 5, while guessing that metals alone are wetted gets 29. Most of the latter misses are cobalt's. Real growth needn't be in equilibrium, and no nitride or carbide was among those pairs. On twelve of their own faces, metals' layers, which should be zero, were within 0.04 eV of it (about 1% of their cohesive energies). The smallest cell can hold a layer that isn't stable. ", "doubts": ["Some of these results are doubtful; see the notes after them."], "layers'_energies_over_the_bulk_metal_eV": {"layer 1": {"r²SCAN+rVV10": 0.45, "PBEsol": 0.59, "rev-vdW-DF2": 0.34, "RPBE": 0.23}, "layer 2": {"r²SCAN+rVV10": 0.28, "PBEsol": 0.18, "rev-vdW-DF2": 0.26, "RPBE": 0.22}, "layer 3": {"r²SCAN+rVV10": -0.01, "PBEsol": -0.07, "rev-vdW-DF2": -0.02, "RPBE": 0.03}}, "agreement_on_the_sign": {"layer 1": "all 4 methods agree", "layer 2": "all 4 methods agree", "layer 3": "too close to tell, as a value is within 0.04 eV of zero"}, "first_layer's_change_of_the_surface_energy_J_per_m2": {"r²SCAN+rVV10": 0.81, "PBEsol": 1.05, "rev-vdW-DF2": 0.61, "RPBE": 0.41}, "first_layer's_binding_against_free_atoms_eV": {"r²SCAN+rVV10": 3.37, "PBEsol": 3.15, "rev-vdW-DF2": 3.03, "RPBE": 2.23}, "free_atom's_unpaired_electrons": {"r²SCAN+rVV10": 1.0, "PBEsol": 1.0, "rev-vdW-DF2": 1.0, "RPBE": 1.0}, "bulk_metal_cohesive_energy_eV": {"r²SCAN+rVV10": 3.82, "PBEsol": 3.73, "rev-vdW-DF2": 3.37, "RPBE": 2.46}, "in_r²SCAN+rVV10": {"surface_cell_ang": [[2.485, -1.657], [1.657, 2.485]], "bulk_metal": "fcc, with a = 4.101 Å", "principal_strains_of_the_layers_percent": {"against its own fcc (100)": [3.0, 3.0]}, "clean_slab": {"work_function_eV": 2.85}, "with 1 layer": {"neighbours_beneath_from_the_first_layer_up": ["1 Ti at 2.69 Å, and straight above Ti at a depth of 2.69 Å"], "top_layer's_other_places_over_this_one_eV": {"2 Ti at 2.94 Å, 1 N at 3.00 Å and 1 N at 3.01 Å": 0.08}, "bader_charges_from_the_first_layer_up_e": [-0.23], "Hirshfeld_moments_from_the_first_layer_up_muB": [0.0], "top_layer's_d_band_centre_within_-10_to_8_eV_of_the_Fermi_level_eV": -3.4, "work_function_eV": 4.52, "atoms_ang": ["Ti 0.000 0.000 2.000", "N 2.071 0.414 2.000", "N 0.000 0.000 4.112", "Ti 2.071 0.414 4.112", "Ti 0.000 0.000 6.240", "N 2.071 0.414 6.228", "N 0.000 0.000 8.331", "Ti 2.071 0.414 8.354", "Ti 0.000 0.000 10.437", "N 2.071 0.414 10.467", "N 0.000 0.000 12.554", "Ti 2.072 0.414 12.577", "Ti 0.000 0.000 14.684", "N 2.072 0.414 14.709", "Ti 2.072 0.414 16.788", "N 0.001 0.000 16.754", "Au 2.070 0.415 19.474"]}, "with 2 layers": {"neighbours_beneath_from_the_first_layer_up": ["1 Ti at 2.72 Å, and straight above Ti at a depth of 2.72 Å", "4 Au at 2.88 Å, and straight above N at a depth of 4.72 Å"], "bader_charges_from_the_first_layer_up_e": [-0.18, -0.04], "Hirshfeld_moments_from_the_first_layer_up_muB": [0.0, 0.0], "top_layer's_d_band_centre_within_-10_to_8_eV_of_the_Fermi_level_eV": -3.3, "work_function_eV": 5.37, "atoms_ang": ["Ti 0.000 0.000 2.000", "N 2.071 0.414 2.000", "N 0.000 0.000 4.112", "Ti 2.071 0.414 4.112", "Ti -0.001 0.000 6.239", "N 2.070 0.414 6.228", "N -0.002 0.000 8.331", "Ti 2.070 0.414 8.354", "Ti -0.002 -0.001 10.439", "N 2.069 0.414 10.465", "N -0.003 -0.001 12.555", "Ti 2.068 0.414 12.575", "Ti -0.003 -0.001 14.684", "N 2.068 0.414 14.710", "Ti 2.068 0.415 16.803", "N -0.004 -0.001 16.755", "Au 2.020 0.390 19.522", "Au 4.090 0.804 21.480"]}, "with 3 layers": {"neighbours_beneath_from_the_first_layer_up": ["1 N at 2.37 Å, and straight above N at a depth of 2.37 Å", "2 Au at 2.86 Å and 2 Au at 2.87 Å, and straight above Ti at a depth of 4.32 Å", "4 Au at 2.85 Å, and straight above Au at a depth of 3.85 Å"], "bader_charges_from_the_first_layer_up_e": [-0.13, 0.05, -0.05], "Hirshfeld_moments_from_the_first_layer_up_muB": [0.0, 0.0, 0.0], "top_layer's_d_band_centre_within_-10_to_8_eV_of_the_Fermi_level_eV": -3.5, "work_function_eV": 5.03, "atoms_ang": ["Ti 0.000 0.000 2.000", "N 2.071 0.414 2.000", "N 0.000 0.000 4.112", "Ti 2.071 0.414 4.112", "Ti 0.000 -0.001 6.234", "N 2.071 0.413 6.230", "N 0.000 -0.002 8.328", "Ti 2.071 0.412 8.355", "Ti 0.000 -0.003 10.437", "N 2.072 0.411 10.463", "N 0.001 -0.004 12.555", "Ti 2.072 0.410 12.564", "Ti 0.001 -0.005 14.661", "N 2.072 0.409 14.704", "Ti 2.072 0.408 16.748", "N 0.001 -0.004 16.763", "Au 0.008 -0.044 19.136", "Au 2.078 0.376 21.072", "Au 4.150 0.792 22.986"]}}, "notes_on_the_results": {"doubts": ["With the stack of 2, a layer moved from r²SCAN+rVV10's structure by 2.1 Å in PBEsol, so that energy is of another structure, which also affects any that is counted from it.", "With the stack of 3, a layer moved from r²SCAN+rVV10's structure by 3.0 Å in RPBE, so that energy is of another structure, which also affects any that is counted from it."]}, "run_times": ["r²SCAN+rVV10 relaxation of a clean slab (16 atoms): 395 s on 16 vCPUs (Intel Xeon).", "r²SCAN+rVV10 relaxation of whole layers, with the search for lower states, in the DFT code, 9 runs (17 to 19 atoms): 190 to 1,332 s each on 16 vCPUs (AMD EPYC, Intel Xeon).", "r²SCAN+rVV10 relaxation of whole layers from a shifted start, with no symmetry, in the DFT code, 7 runs (17 to 19 atoms): 64 to 576 s each on 16 vCPUs (AMD EPYC, Intel Xeon).", "PBEsol relaxation of a clean slab (16 atoms): 13 s on 16 vCPUs (AMD EPYC).", "PBEsol relaxation of whole layers, with the search for lower states, in the DFT code, 3 runs (17 to 19 atoms): 76 to 623 s each on 16 vCPUs (AMD EPYC, Intel Xeon).", "PBEsol relaxation of whole layers from a shifted start, with no symmetry, in the DFT code, 3 runs (17 to 19 atoms): 49 to 74 s each on 16 vCPUs (AMD EPYC).", "rev-vdW-DF2 relaxation of a clean slab (16 atoms): 37 s on 16 vCPUs (Intel Xeon).", "rev-vdW-DF2 relaxation of whole layers, with the search for lower states, in the DFT code, 3 runs (17 to 19 atoms): 148 to 487 s each on 16 vCPUs (AMD EPYC, Intel Xeon).", "rev-vdW-DF2 relaxation of whole layers from a shifted start, with no symmetry, in the DFT code, 3 runs (17 to 19 atoms): 55 to 410 s each on 16 vCPUs (AMD EPYC, Intel Xeon).", "RPBE relaxation of a clean slab (16 atoms): 23 s on 16 vCPUs (AMD EPYC).", "RPBE relaxation of whole layers, with the search for lower states, in the DFT code, 4 runs (17 to 19 atoms): 142 to 483 s each on 16 vCPUs (AMD EPYC, Intel Xeon).", "RPBE relaxation of whole layers from a shifted start, with no symmetry, in the DFT code, 3 runs (17 to 19 atoms): 86 to 278 s each on 16 vCPUs (AMD EPYC, Intel Xeon).", "r²SCAN+rVV10 single point of a clean slab, with the search for lower states, in the DFT code (16 atoms): 161 s on 16 vCPUs (AMD EPYC).", "r²SCAN+rVV10 states of a free atom in the DFT code (1 atoms): 33 s on 8 vCPUs (AMD EPYC).", "r²SCAN+rVV10 relaxation of a bulk metal in the DFT code (1 atoms): 11 s on 8 vCPUs (AMD EPYC).", "PBEsol single point of a clean slab, with the search for lower states, in the DFT code (16 atoms): 175 s on 16 vCPUs (Intel Xeon).", "PBEsol states of a free atom in the DFT code (1 atoms): 11 s on 8 vCPUs (AMD EPYC).", "PBEsol relaxation of a bulk metal in the DFT code (1 atoms): 8 s on 8 vCPUs (AMD EPYC).", "rev-vdW-DF2 single point of a clean slab, with the search for lower states, in the DFT code (16 atoms): 163 s on 16 vCPUs (Intel Xeon).", "rev-vdW-DF2 states of a free atom in the DFT code (1 atoms): 26 s on 8 vCPUs (AMD EPYC).", "rev-vdW-DF2 relaxation of a bulk metal in the DFT code (1 atoms): 9 s on 8 vCPUs (AMD EPYC).", "RPBE single point of a clean slab, with the search for lower states, in the DFT code (16 atoms): 134 s on 16 vCPUs (AMD EPYC).", "RPBE states of a free atom in the DFT code (1 atoms): 12 s on 8 vCPUs (AMD EPYC).", "RPBE relaxation of a bulk metal in the DFT code (1 atoms): 10 s on 8 vCPUs (AMD EPYC)."]}